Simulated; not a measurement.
{"material": "P6₃/mmc Mg(10-10) on Fm-3m LaAs(100)", "family": "metals on semiconductors and insulators", "design": {"substrate": "LaAs", "film": "Mg", "fit": 1}, "method": "Our DFT code. r²SCAN+rVV10 with PAW at 480 eV and a dipole correction, on two stoichiometric slabs that meet at one interface, in vacuum. A metal's slab is about 12 Å thick, and another's about 18 to 22 Å, or less in the densest crystals. The learned potential PET-MAD, with D3, thins the strained film, relaxes each slab's far face, and searches the placings of a few stored endings. It moves a magnetic metal, and some other magnets, only as a whole, and those thin as a usual metal does. For up to three pairs of endings, DFT then relaxes up to 6 Å on each side of the interface, with the rest of the film rigid, and the same atoms of each slab alone. The values are those of the pair with the highest work of separation less the cost of its two cuts, which is the potential's less what the bare slabs gain in DFT. Band edges are the unstrained bulk crystals' in HSE06, plus spin–orbit shifts from r²SCAN in VASP where an element is as heavy as Cu (in a magnet, only with Se, Br, Te or I). They are lined up by the atoms' potentials in each slab's middle, and followed to the interface along any field there. Where a metal's carriers enter r²SCAN's own bands, they are read just behind the relaxed atoms. The crystals were relaxed once beforehand in VASP's r²SCAN+rVV10, and PET-MAD ranked their faces.", "check_against_measurements": {"summary": "The barriers were compared with published measurements on 249 pairs, whatever face was measured and with a pair's two barriers related by its measured gap, and were 0.45 eV off for electrons and 0.53 for holes (root mean square), with the largest misses on wide gaps. Their differences between two substrates under one metal beat predicting none, though for electrons only narrowly without the gaps of over 5 eV, but those between two metals on one substrate didn't: they were 0.44 eV off against 0.38, though 70% of those measured at 0.2 eV or more had the right sign. The works were compared with those of 62 pairs, mostly from liquid drops on ceramics or glass and then raised by 28% (the median by which the solid metals' calculated surface energies exceed their liquids' measured surface tensions), and were 0.76 J/m² too high on average, most of all on nitrides, SiC and diamond, and their differences were worse than predicting none (1.04 against 0.54 J/m²). The dipole is unchecked. Where two metals' barriers were calculated to differ by 0.65 eV or more, the measured difference was typically a third of that, so a ranking of metals is the calculation's, and may not hold in real contacts. The 25 electron barriers that were calculated at 0.6 eV or less, with 1.5 eV or more for holes, were 0.5 eV too low on average. About a fifth of the library was added after this comparison: most of its magnets, ordered alloys and semimetals, every crystal of over 24 atoms, and those with Pr, Nd or a noble gas. Eleven electron barriers with those metals, seven of them Cr's, were then 0.77 eV off, or 0.43 without Cr on BN, which was 2.2 eV too low. Three more were stopped unfinished.", "properties": {"electron barrier": {"bar": "missed, with an error in a change of substrate of 0.63 eV, against a bar of 0.40 and 1.31 for predicting no change", "least_change_taken_as_resolved": "0.65 eV"}, "hole barrier": {"bar": "missed, with an error in a change of substrate of 0.80 eV, against a bar of 0.40 and 1.71 for predicting no change", "least_change_taken_as_resolved": "0.8 eV"}}, "failed": {"a barrier's change between two metals on one substrate": "an error of 0.44 eV, against a bar of 0.40 and 0.38 for predicting no change", "work of separation": "an error in a change of 1.04 J/m², against a bar of 0.45 and 0.54 for predicting no change"}}, "known_limit": "Against measurements of liquid metals on crystals with a gap, this method's works of separation did worse than predicting no change. They are those of ideal, clean faces, and can be many times the measured ones, above all on diamond, SiC and nitrides. Our DFT code often warns that a k-mesh, which is shifted off Γ, lacks the crystal's symmetry. For 107 bulk crystals with that warning, the HSE06 gaps were within 0.1 eV of VASP's. Its effect on the slabs is untested.", "no_result": "LaAs has no gap in HSE06 with spin–orbit coupling.", "run_times": ["structure search with the learned potential PET-MAD and D3 (140 atoms): 136 s on 16 vCPUs (AMD EPYC).", "r²SCAN+rVV10 potentials and edges of a bulk crystal in our DFT code (2 atoms): 5 s on 16 vCPUs (AMD EPYC).", "HSE06 band edges of a bulk crystal in our DFT code (2 atoms): 5 s on 16 vCPUs (AMD EPYC)."]}